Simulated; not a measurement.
{"material": "P6₃/mmc MnBi(10-10) on Fm-3m CrN(100)", "family": "metals on semiconductors and insulators", "design": {"substrate": "CrN", "film": "MnBi", "fit": 1}, "method": "One abrupt interface between two stoichiometric slabs in vacuum, at 0 K, with the film strained to the substrate. Indices are on the axes of each space group's standard setting. Each crystal was relaxed beforehand in r²SCAN+rVV10 in VASP. The learned potential PET-MAD ranked its faces and endings, and with D3 chose the arrangement, and but for magnetic metals and some other magnets set the film's thinning and inner displacements and each slab's far face, which DFT holds as they are. r²SCAN+rVV10 in our DFT code (PAW, 480 eV, dipole correction) relaxed up to 6 Å on each side of the interface, and the same atoms of each slab alone, for up to three pairs of endings. The values are those of the pair with the highest work of separation less the cost of its two cuts, which is the potential's less what the bare slabs gain in DFT. Band edges are those of the unstrained bulk crystals in HSE06, plus any spin–orbit shift from r²SCAN in VASP, lined up by the atoms' potentials in each slab's middle, and followed to the interface along any field there.", "check_against_measurements": {"summary": "The barriers were compared with published measurements on 249 pairs, whatever face was measured and with a pair's two barriers related by its measured gap, and were 0.45 eV off for electrons and 0.53 for holes (root mean square), with the largest misses on wide gaps. Their differences between two substrates under one metal beat predicting none, though for electrons only narrowly without the gaps of over 5 eV, but those between two metals on one substrate didn't: they were 0.44 eV off against 0.38, though 70% of those measured at 0.2 eV or more had the right sign. The works were compared with those of 62 pairs, mostly from liquid drops on ceramics or glass and then raised by 28% (the median by which the solid metals' calculated surface energies exceed their liquids' measured surface tensions), and were 0.76 J/m² too high on average, most of all on nitrides, SiC and diamond, and their differences were worse than predicting none (1.04 against 0.54 J/m²). The dipole is unchecked. Where two metals' barriers were calculated to differ by 0.65 eV or more, the measured difference was typically a third of that, so a ranking of metals is the calculation's, and may not hold in real contacts. The 25 electron barriers that were calculated at 0.6 eV or less, with 1.5 eV or more for holes, were 0.5 eV too low on average. About a fifth of the library was added after this comparison: most of its magnets, ordered alloys and semimetals, every crystal of over 24 atoms, and those with Pr, Nd or a noble gas. Eleven electron barriers with those metals, seven of them Cr's, were then 0.77 eV off, or 0.43 without Cr on BN, which was 2.2 eV too low. Three more were stopped unfinished.", "properties": {"electron barrier": {"bar": "missed, with an error in a change of substrate of 0.63 eV, against a bar of 0.40 and 1.31 for predicting no change", "least_change_taken_as_resolved": "0.65 eV"}, "hole barrier": {"bar": "missed, with an error in a change of substrate of 0.80 eV, against a bar of 0.40 and 1.71 for predicting no change", "least_change_taken_as_resolved": "0.8 eV"}}, "failed": {"a barrier's change between two metals on one substrate": "an error of 0.44 eV, against a bar of 0.40 and 0.38 for predicting no change", "work of separation": "an error in a change of 1.04 J/m², against a bar of 0.45 and 0.54 for predicting no change"}}, "known_limit": "Against measurements of liquid metals on crystals with a gap, this method's works of separation did worse than predicting no change. They are those of ideal, clean faces, and can be many times the measured ones, above all on diamond, SiC and nitrides. Our DFT code often warns that a k-mesh, which is shifted off Γ, lacks the crystal's symmetry. For 107 bulk crystals with that warning, the HSE06 gaps were within 0.1 eV of VASP's. Its effect on the slabs is untested.", "warnings": ["Real CrN has another antiferromagnetic order than this one.", "r²SCAN often makes a magnetic metal's moments too large, as it may MnBi's.", "HSE06 can miss a magnet's gap by over 1 eV. It makes those of iron(III)'s and chromium(III)'s oxides too wide, and those of manganese(II)'s compounds too narrow.", "Only one relative direction of the two magnets' spins was tried.", "Nothing tests how far the two crystals would react in time, or whether this interface could be grown. Other faces, endings or oxygen contents can give very different values."], "caution": "Some of these results are doubtful; see the notes after them.", "substrate": {"formula": "CrN", "space_group": "Fm-3m", "lattice_lengths_A": [4.15, 4.15, 4.15], "face": "(100)", "cells_in_the_ending": 1, "outer_planes_before_relaxing": "Cr₂N₂, Cr₂N₂ at 2.1 Å", "on_the_relaxed_bare_face": "each element's outermost atom lies at a depth of 0.0 Å for N and 0.1 Å for Cr", "space_group_note": "The group is that without the spins. The cell was relaxed in a magnetic order of lower symmetry.", "hse06_gap_eV": 1.62, "r2scan_rvv10_gap_without_spin_orbit_coupling_eV": 0.29, "spin_orbit_coupling_included": false, "bare_ionisation_energy_eV": 4.9, "bare_electron_affinity_eV": 3.29}, "film": {"formula": "MnBi", "space_group": "P6_3/mmc", "lattice_lengths_A": [4.28, 4.28, 5.998], "face": "(10-10)", "cells_in_the_ending": 1, "outer_planes_before_relaxing": "Bi, Mn₂ at 1.2 Å, Bi at 2.5 Å", "on_the_relaxed_bare_face": "each element's outermost atom lies at a depth of 0.0 Å for Bi and 1.2 Å for Mn", "note": "The lattice lengths are the unstrained crystal's, and the bare levels the strained film's.", "bare_work_function_eV": 4.39}, "fit": "2 cells of MnBi(10-10) on 3 of CrN(100), with [0001] along [01-1], in 51.6 Å² and 164 atoms; the film is strained by +4.6% and −3.9% in the plane and −0.4% along its normal", "values": {"electron_barrier_eV": 0.65, "hole_barrier_eV": 0.97, "work_of_separation_J_per_m2": 0.7, "shortest_distance_across_A": 2.6, "interface_dipole_eV": 0.45}, "standard_errors": {}, "definitions": {"electron_barrier_eV": "The substrate's conduction edge less the Fermi level.", "hole_barrier_eV": "The Fermi level less the substrate's valence edge.", "work_of_separation_J_per_m2": "The energy to part the interface into two relaxed slabs, with the film still strained.", "shortest_distance_across_A": "The shortest distance between an atom of the substrate and one of the film.", "interface_dipole_eV": "How far joining raises the film's levels against the substrate's, from where a common vacuum level puts them."}, "search": ["the learned potential PET-MAD, with D3's dispersion, relaxed 32 placings, and has a work of separation of 0.49 J/m² for this one", "CrN ends, before relaxing and in one cell of its face, in Cr₂N₂, Cr₂N₂ at 2.1 Å", "MnBi ends, before relaxing and in one cell of its face, in Bi, Mn₂ at 1.2 Å, Bi at 2.5 Å", "the potential has no spin, and was given Al in place of Cr and Ti in place of Mn", "in the search, magnetic CrN kept its bulk's structure throughout", "in the search, magnetic MnBi kept its bulk's structure throughout"], "other_endings": [], "bonding": "shortest distance across 2.60 Å (Bi–N, the film's atom first); contacts within 1.17 times their covalent radii and 0.7 Å of both atoms' shortest: Bi–Cr 7.7 per nm² at 2.95–3.29 Å", "magnetism": ["bulk CrN is antiferromagnetic, with 2.8 µB on Cr, which came lowest from 3 collinear starts in VASP's r²SCAN before it was relaxed, by 23 meV for each magnetic atom; longer and non-collinear orders weren't tried, and the real crystal's may differ", "in our DFT code's spheres, which differ from VASP's, its magnetic atoms nearest the interface have 2.3 to 2.4 µB on Cr, against 2.3 µB on Cr at the bare face; inside the slab they have 2.3 to 2.4 µB on Cr", "CrN's cells are counted as magnetic ones, and its slab's moments needn't cancel", "bulk MnBi is ferromagnetic, with 4.0 µB on Mn and 3.9 µB for each formula unit, which came lowest from 6 collinear starts in VASP's r²SCAN before it was relaxed, by 113 meV for each magnetic atom; longer and non-collinear orders weren't tried, and the real crystal's may differ", "in our DFT code's spheres, which differ from VASP's, its magnetic atoms nearest the interface have 4.1 µB on Mn, against 4.1 µB on Mn at the bare face; inside the slab they have 4.0 µB on Mn", "with spins started as in the bulk, the joined cell has 62.2 µB, and its parts 61.9"], "moments_of_the_structures_atoms_bohr_magnetons": [2.42, -0.0, -2.42, 0.0, 2.35, 0.04, -2.35, -0.04, 2.37, -0.0, -2.37, 0.0, 2.36, -0.0, -2.36, 0.0, 2.36, 0.0, -2.36, -0.0, 2.36, 0.0, -2.36, -0.0, 2.36, 0.0, -2.37, -0.0, 2.35, 0.0, -2.34, -0.0, 2.35, 0.0, -2.36, -0.0, 2.25, -0.03, -2.32, 0.01, 2.32, 0.01, -2.34, -0.02, 2.42, -0.0, -2.42, 0.0, 2.35, 0.04, -2.35, -0.04, 2.36, -0.0, -2.37, 0.0, 2.36, -0.0, -2.36, 0.0, 2.36, 0.0, -2.36, -0.0, 2.36, 0.0, -2.36, -0.0, 2.37, 0.0, -2.37, -0.0, 2.35, 0.0, -2.34, -0.0, 2.35, 0.0, -2.35, -0.0, 2.25, -0.02, -2.32, 0.03, 2.36, 0.01, -2.39, -0.02, 2.42, -0.0, -2.42, 0.0, 2.35, 0.04, -2.35, -0.04, 2.37, -0.0, -2.37, 0.0, 2.36, -0.0, -2.36, 0.0, 2.36, 0.0, -2.36, -0.0, 2.36, 0.0, -2.36, -0.0, 2.36, 0.0, -2.37, -0.0, 2.34, 0.0, -2.34, -0.0, 2.35, -0.0, -2.35, -0.0, 2.26, -0.02, -2.3, 0.02, 2.31, -0.01, -2.33, -0.03, -0.27, 4.18, 4.18, -0.16, -0.17, 4.01, 4.01, -0.17, -0.16, 4.01, 4.01, -0.16, -0.16, 4.1, 4.1, -0.09, -0.27, 4.18, 4.18, -0.16, -0.16, 4.01, 4.01, -0.17, -0.16, 4.02, 4.03, -0.16, -0.17, 4.1, 4.11, -0.15], "structure": {"cell_A": [[0.0, 5.765, 0.0], [-8.956, 0.0, 0.0], [0.0, 0.0, 50.4]], "symbols": "Cr N Cr N Cr N Cr N Cr N Cr N Cr N Cr N Cr N Cr N Cr N Cr N Cr N Cr N Cr N Cr N Cr N Cr N Cr N Cr N Cr N Cr N Cr N Cr N Cr N Cr N Cr N Cr N Cr N Cr N Cr N Cr N Cr N Cr N Cr N Cr N Cr N Cr N Cr N Cr N Cr N Cr N Cr N Cr N Cr N Cr N Cr N Cr N Cr N Cr N Cr N Cr N Cr N Cr N Cr N Cr N Cr N Cr N Cr N Cr N Cr N Cr N Cr N Cr N Cr N Cr N Bi Mn Mn Bi Bi Mn Mn Bi Bi Mn Mn Bi Bi Mn Mn Bi Bi Mn Mn Bi Bi Mn Mn Bi Bi Mn Mn Bi Bi Mn Mn Bi", "substrate_atoms": 132, "positions_from_the_learned_potential_A": [[-2.99, 1.84, 6.57], [-4.48, 3.28, 6.57], [-2.99, 4.72, 6.57], [-4.48, 0.4, 6.57], [-4.48, 3.38, 8.65], [-2.99, 4.83, 8.65], [-4.48, 0.5, 8.65], [-2.99, 1.94, 8.65], [-2.99, 4.93, 10.72], [-4.48, 0.61, 10.72], [-2.99, 2.05, 10.72], [-4.48, 3.49, 10.72], [-4.48, 0.71, 12.79], [-2.99, 2.15, 12.79], [-4.48, 3.59, 12.79], [-2.99, 5.03, 12.79], [-2.99, 2.26, 14.86], [-4.48, 3.7, 14.86], [-2.99, 5.14, 14.86], [-4.48, 0.82, 14.86], [-4.48, 3.8, 16.94], [-2.99, 5.24, 16.94], [-4.48, 0.92, 16.94], [-2.99, 2.36, 16.94], [-2.99, 5.35, 19.01], [-4.48, 1.02, 19.01], [-2.99, 2.47, 19.01], [-4.48, 3.91, 19.01], [-4.48, 1.13, 21.08], [-2.99, 2.57, 21.08], [-4.48, 4.01, 21.08], [-2.99, 5.45, 21.08], [-2.99, 2.67, 23.15], [-4.48, 4.12, 23.15], [-2.99, 5.56, 23.15], [-4.48, 1.23, 23.15], [-4.48, 4.22, 25.23], [-2.99, 5.66, 25.23], [-4.48, 1.34, 25.23], [-2.99, 2.78, 25.23], [-5.97, -0.0, 27.3], [-4.48, 1.44, 27.3], [-5.97, 2.88, 27.3], [-4.48, 4.32, 27.3], [-0.0, 1.84, 6.57], [-1.49, 3.28, 6.57], [-0.0, 4.72, 6.57], [-1.49, 0.4, 6.57], [-1.49, 3.38, 8.65], [-0.0, 4.83, 8.65], [-1.49, 0.5, 8.65], [-0.0, 1.94, 8.65], [-0.0, 4.93, 10.72], [-1.49, 0.61, 10.72], [-0.0, 2.05, 10.72], [-1.49, 3.49, 10.72], [-1.49, 0.71, 12.79], [-0.0, 2.15, 12.79], [-1.49, 3.59, 12.79], [-0.0, 5.03, 12.79], [-0.0, 2.26, 14.86], [-1.49, 3.7, 14.86], [-0.0, 5.14, 14.86], [-1.49, 0.82, 14.86], [-1.49, 3.8, 16.94], [-0.0, 5.24, 16.94], [-1.49, 0.92, 16.94], [-0.0, 2.36, 16.94], [-0.0, 5.35, 19.01], [-1.49, 1.02, 19.01], [-0.0, 2.47, 19.01], [-1.49, 3.91, 19.01], [-1.49, 1.13, 21.08], [-0.0, 2.57, 21.08], [-1.49, 4.01, 21.08], [-0.0, 5.45, 21.08], [-0.0, 2.67, 23.15], [-1.49, 4.12, 23.15], [0.0, 5.56, 23.15], [-1.49, 1.23, 23.15], [-1.49, 4.22, 25.23], [0.0, 5.66, 25.23], [-1.49, 1.34, 25.23], [-0.0, 2.78, 25.23], [-2.99, -0.0, 27.3], [-1.49, 1.44, 27.3], [-2.99, 2.88, 27.3], [-1.49, 4.32, 27.3], [-5.97, 1.84, 6.57], [-7.46, 3.28, 6.57], [-5.97, 4.72, 6.57], [-7.46, 0.4, 6.57], [-7.46, 3.38, 8.65], [-5.97, 4.83, 8.65], [-7.46, 0.5, 8.65], [-5.97, 1.94, 8.65], [-5.97, 4.93, 10.72], [-7.46, 0.61, 10.72], [-5.97, 2.05, 10.72], [-7.46, 3.49, 10.72], [-7.46, 0.71, 12.79], [-5.97, 2.15, 12.79], [-7.46, 3.59, 12.79], [-5.97, 5.03, 12.79], [-5.97, 2.26, 14.86], [-7.46, 3.7, 14.86], [-5.97, 5.14, 14.86], [-7.46, 0.82, 14.86], [-7.46, 3.8, 16.94], [-5.97, 5.24, 16.94], [-7.46, 0.92, 16.94], [-5.97, 2.36, 16.94], [-5.97, 5.35, 19.01], [-7.46, 1.02, 19.01], [-5.97, 2.47, 19.01], [-7.46, 3.91, 19.01], [-7.46, 1.13, 21.08], [-5.97, 2.57, 21.08], [-7.46, 4.01, 21.08], [-5.97, 5.45, 21.08], [-5.97, 2.67, 23.15], [-7.46, 4.12, 23.15], [-5.97, 5.56, 23.15], [-7.46, 1.23, 23.15], [-7.46, 4.22, 25.23], [-5.97, 5.66, 25.23], [-7.46, 1.34, 25.23], [-5.97, 2.78, 25.23], [0.0, 0.0, 27.3], [-7.46, 1.44, 27.3], [-8.96, 2.88, 27.3], [-7.46, 4.32, 27.3], [-5.18, 1.49, 43.83], [-7.42, 0.04, 42.6], [-7.42, 2.93, 42.6], [-0.7, 4.37, 41.36], [-7.42, 1.49, 40.13], [-0.7, 0.04, 38.9], [-0.7, 2.93, 38.9], [-7.42, 4.37, 37.67], [-5.18, 1.49, 36.44], [-7.42, 0.04, 35.21], [-7.42, 2.93, 35.21], [-0.7, 4.37, 33.98], [-7.42, 1.49, 32.75], [-5.18, 0.04, 31.52], [-5.18, 2.93, 31.52], [-7.42, 4.37, 30.29], [-0.7, 1.49, 43.83], [-2.94, 0.04, 42.6], [-2.94, 2.93, 42.6], [-5.18, 4.37, 41.36], [-2.94, 1.49, 40.13], [-5.18, 0.04, 38.9], [-5.18, 2.93, 38.9], [-2.94, 4.37, 37.67], [-0.7, 1.49, 36.44], [-2.94, 0.04, 35.21], [-2.94, 2.93, 35.21], [-5.18, 4.37, 33.98], [-2.94, 1.49, 32.75], [-0.7, 0.04, 31.52], [-0.7, 2.93, 31.52], [-2.94, 4.37, 30.29]], "relaxed_positions_A": [[-2.99, 1.84, 6.57], [-4.48, 3.28, 6.57], [-2.99, 4.72, 6.57], [-4.48, 0.4, 6.57], [-4.48, 3.38, 8.65], [-2.99, 4.83, 8.65], [-4.48, 0.5, 8.65], [-2.99, 1.94, 8.65], [-2.99, 4.93, 10.72], [-4.48, 0.61, 10.72], [-2.99, 2.05, 10.72], [-4.48, 3.49, 10.72], [-4.48, 0.71, 12.79], [-2.99, 2.15, 12.79], [-4.48, 3.59, 12.79], [-2.99, 5.03, 12.79], [-2.99, 2.26, 14.86], [-4.48, 3.7, 14.86], [-2.99, 5.14, 14.86], [-4.48, 0.82, 14.86], [-4.48, 3.8, 16.94], [-2.99, 5.24, 16.94], [-4.48, 0.92, 16.94], [-2.99, 2.36, 16.94], [-2.99, 5.35, 19.01], [-4.48, 1.02, 19.01], [-2.99, 2.47, 19.01], [-4.48, 3.91, 19.01], [-4.48, 1.13, 21.08], [-2.99, 2.57, 21.08], [-4.48, 4.01, 21.08], [-2.99, 5.45, 21.08], [-2.99, 2.67, 23.15], [-4.48, 4.12, 23.12], [-2.99, 5.55, 23.15], [-4.48, 1.24, 23.14], [-4.47, 4.23, 25.22], [-2.99, 5.66, 25.23], [-4.47, 1.35, 25.24], [-2.99, 2.78, 25.23], [-5.97, 0.03, 27.24], [-4.48, 1.45, 27.29], [-5.97, 2.88, 27.24], [-4.5, 4.33, 27.21], [0.0, 1.84, 6.57], [-1.49, 3.28, 6.57], [0.0, 4.72, 6.57], [-1.49, 0.4, 6.57], [-1.49, 3.38, 8.65], [0.0, 4.83, 8.65], [-1.49, 0.5, 8.65], [0.0, 1.94, 8.65], [0.0, 4.93, 10.72], [-1.49, 0.61, 10.72], [0.0, 2.05, 10.72], [-1.49, 3.49, 10.72], [-1.49, 0.71, 12.79], [0.0, 2.15, 12.79], [-1.49, 3.59, 12.79], [0.0, 5.03, 12.79], [0.0, 2.26, 14.86], [-1.49, 3.7, 14.86], [0.0, 5.14, 14.86], [-1.49, 0.82, 14.86], [-1.49, 3.8, 16.94], [0.0, 5.24, 16.94], [-1.49, 0.92, 16.94], [0.0, 2.36, 16.94], [0.0, 5.35, 19.01], [-1.49, 1.02, 19.01], [0.0, 2.47, 19.01], [-1.49, 3.91, 19.01], [-1.49, 1.13, 21.08], [0.0, 2.57, 21.08], [-1.49, 4.01, 21.08], [0.0, 5.45, 21.08], [-0.0, 2.67, 23.14], [-1.49, 4.12, 23.12], [-0.0, 5.56, 23.14], [-1.49, 1.24, 23.14], [-1.5, 4.23, 25.22], [-0.0, 5.66, 25.23], [-1.5, 1.35, 25.23], [-0.0, 2.77, 25.23], [-2.99, 0.01, 27.28], [-1.49, 1.45, 27.28], [-2.99, 2.91, 27.28], [-1.47, 4.33, 27.21], [-5.97, 1.84, 6.57], [-7.46, 3.28, 6.57], [-5.97, 4.72, 6.57], [-7.46, 0.4, 6.57], [-7.46, 3.38, 8.65], [-5.97, 4.83, 8.65], [-7.46, 0.5, 8.65], [-5.97, 1.94, 8.65], [-5.97, 4.93, 10.72], [-7.46, 0.61, 10.72], [-5.97, 2.05, 10.72], [-7.46, 3.49, 10.72], [-7.46, 0.71, 12.79], [-5.97, 2.15, 12.79], [-7.46, 3.59, 12.79], [-5.97, 5.03, 12.79], [-5.97, 2.26, 14.86], [-7.46, 3.7, 14.86], [-5.97, 5.14, 14.86], [-7.46, 0.82, 14.86], [-7.46, 3.8, 16.94], [-5.97, 5.24, 16.94], [-7.46, 0.92, 16.94], [-5.97, 2.36, 16.94], [-5.97, 5.35, 19.01], [-7.46, 1.02, 19.01], [-5.97, 2.47, 19.01], [-7.46, 3.91, 19.01], [-7.46, 1.13, 21.08], [-5.97, 2.57, 21.08], [-7.46, 4.01, 21.08], [-5.97, 5.45, 21.08], [-5.97, 2.67, 23.14], [-7.46, 4.12, 23.13], [-5.97, 5.56, 23.14], [-7.46, 1.24, 23.13], [-7.46, 4.23, 25.2], [-5.97, 5.66, 25.24], [-7.46, 1.35, 25.22], [-5.97, 2.77, 25.23], [-0.0, 0.03, 27.23], [-7.46, 1.45, 27.25], [-8.96, 2.88, 27.24], [-7.47, 4.33, 27.2], [-5.18, 1.45, 43.22], [-7.42, 0.01, 41.99], [-7.42, 2.89, 41.99], [-0.7, 4.33, 40.76], [-7.42, 1.45, 39.53], [-0.7, 0.01, 38.3], [-0.7, 2.89, 38.3], [-7.42, 4.33, 37.07], [-5.18, 1.45, 35.83], [-7.42, 0.02, 34.61], [-7.42, 2.88, 34.61], [-0.69, 4.33, 33.48], [-7.42, 1.45, 32.07], [-5.2, -0.03, 30.97], [-5.17, 2.92, 30.98], [-7.41, 4.31, 29.8], [-0.7, 1.45, 43.22], [-2.94, 0.01, 41.99], [-2.94, 2.89, 41.99], [-5.18, 4.33, 40.76], [-2.94, 1.45, 39.53], [-5.18, 0.01, 38.3], [-5.18, 2.89, 38.3], [-2.94, 4.33, 37.07], [-0.7, 1.45, 35.83], [-2.94, 0.01, 34.59], [-2.94, 2.88, 34.59], [-5.18, 4.33, 33.49], [-2.94, 1.43, 32.06], [-0.67, -0.03, 30.96], [-0.71, 2.92, 30.97], [-2.94, 4.37, 29.87]], "largest_force_eV_per_A": 0.057}, "notes_on_the_results": {"warnings": ["Alone, the slab of CrN has states deep in its gap, as a face that isn't fully reconstructed does. Its bare levels, the dipole and the work may therefore be far from a real surface's, and so may the line-up where the crystals hardly bond."]}, "run_times": ["structure search with the learned potential PET-MAD and D3 (164 atoms): 107 s on 16 vCPUs (AMD EPYC).", "r²SCAN+rVV10 potentials and edges of a bulk crystal in our DFT code (4 atoms): 5 s on 16 vCPUs (AMD EPYC).", "HSE06 band edges of a bulk crystal in our DFT code (4 atoms): 26 s on 16 vCPUs (Intel Xeon).", "r²SCAN+rVV10 relaxation of a slab in our DFT code, 4 runs (32 to 164 atoms): 114 to 3,836 s each on 16 vCPUs (AMD EPYC).", "r²SCAN+rVV10 single point of a slab in our DFT code, 2 runs (132 to 164 atoms): 114 to 872 s each on 60 vCPUs (Intel Xeon).", "r²SCAN+rVV10 single point of a slab in our DFT code (32 atoms): 153 s on 16 vCPUs (Intel Xeon)."]}